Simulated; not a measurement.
{"series": "Local modes of Hf_La–N_O in hexagonal La₂O₃, by charge", "what_changes": "the charge", "about": "These values are gathered from the members' own records, and the series may have further members that aren't given here. A pair of members is compared in the methods that have both. The methods disagree on it if two put it in opposite orders, each by more than any stated margin, and it's otherwise too close to tell if one is within that margin. Signs are counted likewise. A percentage is null where the mean size is within the margin. Agreement between methods doesn't show that they're right.", "quantities": [{"quantity": "the harmonic wavenumber of the highest local vibrational mode of the defect's light atoms and their neighbours, in cm⁻¹", "methods_and_checks": ["Plane-wave PAW DFT in VASP, by finite displacements, in cells of 64 to 224 sites. Each method relaxes the defect itself, on one fixed lattice. A mode counts as local only outside the host's phonon bands, so a defect with none may still vibrate faster than one whose mode lies in a gap between them. Another method's value is for the mode that is highest in r²SCAN, though it may not be that method's own highest. It's r²SCAN's value times their ratio, which may be from a smaller cell or fewer k-points. A small v is a vacancy. For modes of heavier atoms, r²SCAN passed a check against 45 measured lines in semiconductors, with none in an oxide. It found no mode for one. Its harmonic values of the rest were 2.0% off on average and 9% at worst, and its changes between defects in one host were 8% off, with the right sign in 269 of the 270 that were over 3%. HSE06 was about 2% off, and PBEsol and RPBE 3 to 4% too low."], "members": [{"member": "-2", "note": "In r²SCAN it lies 27% above the host's phonon bands. The light atom with the largest share is N (71%), which is nearest to Hf at 2.02 Å and La at 2.42 Å.", "r²SCAN": 699.0, "HSE06": 712.0, "PBEsol": 666.0, "RPBE": 675.0}, {"member": "0", "note": "In r²SCAN it lies 37% above the host's phonon bands. The light atom with the largest share is N (69%), which is nearest to Hf at 1.96 Å and La at 2.38 Å.", "r²SCAN": 754.0, "HSE06": 771.0, "PBEsol": 739.0, "RPBE": 731.0}, {"member": "+3", "note": "In r²SCAN it lies 94% above the host's phonon bands. The light atom with the largest share is N (54%), which is nearest to O at 1.37 Å and Hf at 2.23 Å.", "r²SCAN": 1069.0, "HSE06": 1138.0, "PBEsol": 1079.0, "RPBE": 1031.0}], "agreement": {"margin": 10.0, "all methods": {"on_each_member's_sign": {"agree": 3, "disagree": 0}, "on_each_pair's_order": {"agree": 3, "disagree": 0}}, "HSE06 against r²SCAN": {"on_each_member's_sign": {"agree": 3, "disagree": 0}, "on_each_pair's_order": {"agree": 3, "disagree": 0}, "mean_difference": 33.0, "mean_absolute_difference_as_percent_of_the_mean_size": 3.9, "mean_absolute_difference_in_changes_between_members_as_percent_of_their_mean_size": 15.1}, "PBEsol against r²SCAN": {"on_each_member's_sign": {"agree": 3, "disagree": 0}, "on_each_pair's_order": {"agree": 3, "disagree": 0}, "mean_difference": -12.7, "mean_absolute_difference_as_percent_of_the_mean_size": 2.3, "mean_absolute_difference_in_changes_between_members_as_percent_of_their_mean_size": 11.6}, "RPBE against r²SCAN": {"on_each_member's_sign": {"agree": 3, "disagree": 0}, "on_each_pair's_order": {"agree": 3, "disagree": 0}, "mean_difference": -28.3, "mean_absolute_difference_as_percent_of_the_mean_size": 3.4, "mean_absolute_difference_in_changes_between_members_as_percent_of_their_mean_size": 4.1}}}]}